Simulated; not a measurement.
{"series": "Single impacts of H at 25 eV on amorphous Si₃N₄, along the normal, aimed at a point 0.1 Å from the highest atom of the first element in the host's formula", "what_changes": "the surface's ending or coverage, and with it the atoms at the aim", "about": "These values are gathered from the members' own records, and the series may have further members that aren't given here. A pair of members is compared in the methods that have both. The methods disagree on it if two put it in opposite orders, each by more than any stated margin, and it's otherwise too close to tell if one is within that margin. Signs are counted likewise. A percentage is null where the mean size is within the margin. Agreement between methods doesn't show that they're right.", "quantities": [{"quantity": "the share of its energy that the projectile takes away, in %", "methods_and_checks": ["Each value is from one trajectory of a neutral atom into a slab at rest, by Born–Oppenheimer dynamics in VASP in the functional that is named. It hasn't been checked against measurements. The periodic cells are small, which can change what leaves and the damage. Such cells were tested against much larger ones with Ar, on a learned potential. Where either cell lost an atom off its top, both lost as many in about 70%. The counts of broken bonds differed by 28% of their mean. Bonds are judged by distance."], "members": [{"member": "a rearranged form of amorphous Si₃N₄ with F and NH", "note": "In r²SCAN: The H is reflected, and keeps 21.46 eV (85.9% of its energy). Nothing else leaves within 78 fs. No bond is left broken or new.", "r²SCAN": 85.9}, {"member": "a rearranged form of amorphous Si₃N₄ with NH₂ and NH", "note": "In r²SCAN: The H is reflected, and keeps 19.74 eV (79.0% of its energy). Nothing else leaves within 114 fs. No bond is left broken or new.", "r²SCAN": 79.0}]}, {"quantity": "the projectile's greatest depth beneath the top layer of Si atoms, in Å", "methods_and_checks": ["Each value is from one trajectory of a neutral atom into a slab at rest, by Born–Oppenheimer dynamics in VASP in the functional that is named. It hasn't been checked against measurements. That layer's height is the one above which the slab at rest has about one such atom per 30 Å²."], "members": [{"member": "a rearranged form of amorphous Si₃N₄ with F and NH", "note": "Its highest Si, which is bonded to 3 N and 1 F, lies 0.5 Å above that layer, and its highest atom of any kind 2.0 Å.", "r²SCAN": -0.71}, {"member": "a rearranged form of amorphous Si₃N₄ with NH₂ and NH", "note": "Its highest Si, which is bonded to 4 N, lies 1.3 Å above that layer, and its highest atom of any kind 3.6 Å.", "r²SCAN": -0.7}]}, {"quantity": "the greatest kinetic energy of any of the slab's atoms, in eV", "methods_and_checks": ["Each value is from one trajectory of a neutral atom into a slab at rest, by Born–Oppenheimer dynamics in VASP in the functional that is named. It hasn't been checked against measurements."], "members": [{"member": "a rearranged form of amorphous Si₃N₄ with F and NH", "r²SCAN": 1.7}, {"member": "a rearranged form of amorphous Si₃N₄ with NH₂ and NH", "r²SCAN": 2.0}]}, {"quantity": "the potential energy at the step with the greatest force on the projectile, in eV", "methods_and_checks": ["Single points in VASP on structures from one r²SCAN trajectory for each member, counted from the slab at rest and the projectile far away. All the methods share those structures, and what an impact leaves is partly chance, so their agreement doesn't make a jump between members a trend. No such energy has been checked against a measurement."], "members": [{"member": "a rearranged form of amorphous Si₃N₄ with F and NH", "r²SCAN": 19.51, "r²SCAN+rVV10": 19.49, "PBEsol": 19.23, "RPBE": 19.61}, {"member": "a rearranged form of amorphous Si₃N₄ with NH₂ and NH", "r²SCAN": 18.69, "r²SCAN+rVV10": 18.66, "PBEsol": 18.59, "RPBE": 18.93}], "agreement": {"margin": 0.2, "all methods": {"on_each_member's_sign": {"agree": 2, "disagree": 0}, "on_each_pair's_order": {"agree": 1, "disagree": 0}}, "r²SCAN+rVV10 against r²SCAN": {"on_each_member's_sign": {"agree": 2, "disagree": 0}, "on_each_pair's_order": {"agree": 1, "disagree": 0}, "mean_difference": -0.025, "mean_absolute_difference_as_percent_of_the_mean_size": 0.1, "mean_absolute_difference_in_changes_between_members_as_percent_of_their_mean_size": 1.2}, "PBEsol against r²SCAN": {"on_each_member's_sign": {"agree": 2, "disagree": 0}, "on_each_pair's_order": {"agree": 1, "disagree": 0}, "mean_difference": -0.19, "mean_absolute_difference_as_percent_of_the_mean_size": 1.0, "mean_absolute_difference_in_changes_between_members_as_percent_of_their_mean_size": 22.0}, "RPBE against r²SCAN": {"on_each_member's_sign": {"agree": 2, "disagree": 0}, "on_each_pair's_order": {"agree": 1, "disagree": 0}, "mean_difference": 0.17, "mean_absolute_difference_as_percent_of_the_mean_size": 0.9, "mean_absolute_difference_in_changes_between_members_as_percent_of_their_mean_size": 17.1}}}]}